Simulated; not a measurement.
{"series": "Single impacts of Ar at 15 eV on W(110), along the normal, aimed at point 1 of an evenly scattered sequence", "what_changes": "the surface's ending or coverage, and with it the atoms at the aim", "about": "These values are gathered from the members' own records, and the series may have further members that aren't given here. A pair of members is compared in the methods that have both. The methods disagree on it if two put it in opposite orders, each by more than any stated margin, and it's otherwise too close to tell if one is within that margin. Signs are counted likewise. A percentage is null where the mean size is within the margin. Agreement between methods doesn't show that they're right.", "quantities": [{"quantity": "the share of its energy that the projectile takes away, in %", "methods_and_checks": [{"for": ["bare W(110)"], "about": "Each value is from one trajectory of a neutral atom into a slab at rest, by Born–Oppenheimer dynamics in VASP in the functional that is named. In r²SCAN this method passed our check against measured scattering and trapping of noble gases on Pt and W, which doesn't test damage or sputtering. The periodic cells are small, which can change what leaves and the damage. Such cells were tested against much larger ones with Ar, on a learned potential. Where either cell lost an atom off its top, both lost as many in about 70%. The counts of broken bonds differed by 28% of their mean. Bonds are judged by distance."}, {"for": ["bare W(110), after adding 14.2 F per nm²", "bare W(110), after adding 14.2 O per nm²"], "about": "Each value is from one trajectory of a neutral atom into a slab at rest, by Born–Oppenheimer dynamics in VASP in the functional that is named. It hasn't been checked against measurements. The periodic cells are small, which can change what leaves and the damage. Such cells were tested against much larger ones with Ar, on a learned potential. Where either cell lost an atom off its top, both lost as many in about 70%. The counts of broken bonds differed by 28% of their mean. Bonds are judged by distance."}], "members": [{"member": "bare W(110)", "note": "In r²SCAN: The Ar is reflected, and keeps 9.32 eV (62.2% of its energy). Nothing else leaves within 270 fs. No bond is left broken or new.", "r²SCAN": 62.2}, {"member": "bare W(110), after adding 14.2 F per nm²", "note": "In r²SCAN: The Ar is reflected, and keeps 4.88 eV (32.6% of its energy). Nothing else leaves within 299 fs. No bond is left broken or new.", "r²SCAN": 32.6}, {"member": "bare W(110), after adding 14.2 O per nm²", "note": "In r²SCAN: The Ar is reflected, and keeps 6.20 eV (41.4% of its energy). Nothing else leaves within 304 fs. No bond is left broken or new.", "r²SCAN": 41.4}]}, {"quantity": "the projectile's greatest depth beneath the top layer of W atoms, in Å", "methods_and_checks": [{"for": ["bare W(110)"], "about": "Each value is from one trajectory of a neutral atom into a slab at rest, by Born–Oppenheimer dynamics in VASP in the functional that is named. In r²SCAN this method passed our check against measured scattering and trapping of noble gases on Pt and W, which doesn't test damage or sputtering. That layer's height is the one above which the slab at rest has about one such atom per 30 Å²."}, {"for": ["bare W(110), after adding 14.2 F per nm²", "bare W(110), after adding 14.2 O per nm²"], "about": "Each value is from one trajectory of a neutral atom into a slab at rest, by Born–Oppenheimer dynamics in VASP in the functional that is named. It hasn't been checked against measurements. That layer's height is the one above which the slab at rest has about one such atom per 30 Å²."}], "members": [{"member": "bare W(110)", "note": "Its highest W, which is bonded to 10 W, lies 0.0 Å above that layer, and its highest atom of any kind 0.0 Å.", "r²SCAN": -1.33}, {"member": "bare W(110), after adding 14.2 F per nm²", "note": "Its highest W, which is bonded to 10 W and 3 F, lies 0.0 Å above that layer, and its highest atom of any kind 1.6 Å.", "r²SCAN": -1.37}, {"member": "bare W(110), after adding 14.2 O per nm²", "note": "Its highest W, which is bonded to 10 W and 3 O, lies 0.0 Å above that layer, and its highest atom of any kind 1.2 Å.", "r²SCAN": -1.62}]}, {"quantity": "the greatest kinetic energy of any of the slab's atoms, in eV", "methods_and_checks": [{"for": ["bare W(110)"], "about": "Each value is from one trajectory of a neutral atom into a slab at rest, by Born–Oppenheimer dynamics in VASP in the functional that is named. In r²SCAN this method passed our check against measured scattering and trapping of noble gases on Pt and W, which doesn't test damage or sputtering."}, {"for": ["bare W(110), after adding 14.2 F per nm²", "bare W(110), after adding 14.2 O per nm²"], "about": "Each value is from one trajectory of a neutral atom into a slab at rest, by Born–Oppenheimer dynamics in VASP in the functional that is named. It hasn't been checked against measurements."}], "members": [{"member": "bare W(110)", "r²SCAN": 4.14}, {"member": "bare W(110), after adding 14.2 F per nm²", "r²SCAN": 3.35}, {"member": "bare W(110), after adding 14.2 O per nm²", "r²SCAN": 1.41}]}, {"quantity": "the potential energy at the step with the greatest force on the projectile, in eV", "methods_and_checks": ["Single points in VASP on structures from one r²SCAN trajectory for each member, counted from the slab at rest and the projectile far away. All the methods share those structures, and what an impact leaves is partly chance, so their agreement doesn't make a jump between members a trend. No such energy has been checked against a measurement."], "members": [{"member": "bare W(110)", "r²SCAN": 10.88, "r²SCAN+rVV10": 10.66, "PBEsol": 10.09, "RPBE": 11.56}, {"member": "bare W(110), after adding 14.2 F per nm²", "r²SCAN": 8.94, "r²SCAN+rVV10": 8.65, "PBEsol": 8.2, "RPBE": 9.88}, {"member": "bare W(110), after adding 14.2 O per nm²", "r²SCAN": 11.65, "r²SCAN+rVV10": 11.4, "PBEsol": 10.81, "RPBE": 12.6}], "agreement": {"margin": 0.2, "all methods": {"on_each_member's_sign": {"agree": 3, "disagree": 0}, "on_each_pair's_order": {"agree": 3, "disagree": 0}}, "r²SCAN+rVV10 against r²SCAN": {"on_each_member's_sign": {"agree": 3, "disagree": 0}, "on_each_pair's_order": {"agree": 3, "disagree": 0}, "mean_difference": -0.253, "mean_absolute_difference_as_percent_of_the_mean_size": 2.4, "mean_absolute_difference_in_changes_between_members_as_percent_of_their_mean_size": 2.6}, "PBEsol against r²SCAN": {"on_each_member's_sign": {"agree": 3, "disagree": 0}, "on_each_pair's_order": {"agree": 3, "disagree": 0}, "mean_difference": -0.79, "mean_absolute_difference_as_percent_of_the_mean_size": 7.5, "mean_absolute_difference_in_changes_between_members_as_percent_of_their_mean_size": 3.7}, "RPBE against r²SCAN": {"on_each_member's_sign": {"agree": 3, "disagree": 0}, "on_each_pair's_order": {"agree": 3, "disagree": 0}, "mean_difference": 0.857, "mean_absolute_difference_as_percent_of_the_mean_size": 8.2, "mean_absolute_difference_in_changes_between_members_as_percent_of_their_mean_size": 10.0}}}]}